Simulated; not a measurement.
{"subject": "a clean grain boundary", "material": "TiN (rock salt)", "boundary": "Σ5 (210)[001] symmetric tilt boundary", "method": "Plane-wave PAW DFT in our DFT code, at 0 K, without vibrations or spin–orbit coupling. The cell is a periodic bicrystal of 52 atoms, with two equivalent boundaries about 13 Å apart. r²SCAN relaxed its atoms (to 0.01 eV/Å, from a shaken start in place of the program's test for saddles) and its third vector, with the other two held at r²SCAN's bulk lattice. The boundary's energy is the bicrystal's excess over the perfect crystal, on the same k-points in the plane. The work of separation is the energy to part one boundary into two faces in the same repeat, so it has no plastic work and no larger reconstruction. The faces are as the cut leaves them, and may keep part of the boundary. r²SCAN relaxed the faces on a coarser mesh, and their energy is on the bicrystal's. The values in PBEsol and RPBE are single points on r²SCAN's structures, scaled evenly to each method's own bulk volume. The bicrystal's mesh has 160 k-points, a Gaussian smearing of 0.15 eV is extrapolated to none, and the smooth cutoff's middle is 510 eV in r²SCAN, 480 eV in PBEsol and 480 eV in RPBE. The search for lower electronic states was on for these energies.", "search": "Potentials only proposed the structures. 659 trials, many with annealing, varied the grains' slide and the boundary's number of atoms, in repeats of up to 5 coincidence cells, at the crystal's own composition. Most ran on the learned potential NEP89, and the learned potential PET-MAD ranked the best. The first two searches, which were independent, ended on the same energy. r²SCAN relaxed 3 candidates, and this is the lowest that ended soundly, or the simplest within 0.003 J/m² plus 0.7% of it. The cut is the weakest that the potential found among 23 flat and wavy ones.", "lab_check": "Our energies of conducting compounds' boundaries have no lab check, as we found no usable measurement.", "our_tests": "These are of samples from all our crystals. Of 62 boundaries searched again, about three times as long and from other seeds, 4 fell by 3 to 5% in energy and no other by over 1%. In 30, grains 1.7 times as thick changed the energy by 1.3% on average (at most 6.5%), and the excess volume by 0.03 Å (10% of its mean). Relaxing 13 again, with no symmetry and the program's own tolerances and test for saddles, left 12 within 0.5%, while one grain of the other transformed. On six, VASP's r²SCAN was within 3% of our DFT code's in the work of separation, and in the energy within 4%, or 0.003 J/m² for a twin of 0.02.", "doubts": ["Its work of separation is an upper bound, as a larger repeat or a further search may find a weaker cut."], "geometry": {"relation": "The upper grain is the lower one turned by 180° about the boundary's normal.", "disorientation_deg": 36.9, "lower_grain's_directions": {"x": "[001]", "y": "[1-20]"}, "r²SCAN_lattice_constants_A": [4.232, 4.232, 4.232], "in_series": ["symmetric tilt about [001], at 53.1° (the tilt angle, which is 0° on (100))", "symmetric tilt about [11-2], at 101.5° (the tilt angle, which is 0° on (1-10))", "the misorientation of the (310) twin, on other planes through [001], at 45.0° (the plane's inclination to (310))"]}, "boundary_energy_J_m2": {"r²SCAN": 1.81, "PBEsol": 1.956, "RPBE": 1.374}, "work_of_separation_J_m2": {"r²SCAN": 2.73, "PBEsol": 2.68, "RPBE": 2.04}, "agreement": "The methods agree on the sign of the boundary's energy, and span 32% of r²SCAN's value. The methods agree on the sign of the work of separation, and span 25% of r²SCAN's value.", "r²SCAN_form": {"about": "A bond joins unlike atoms within 2.64 Å, so any between like atoms go uncounted. An atom is disturbed if its nearest shells, of twelve or more atoms, lie, as a root mean square, over a tenth of the shortest bond from their places in either grain. A hole's radius is the distance from its middle to the nearest nucleus. Counts are for one boundary.", "excess_volume_A3_per_A2": 0.96, "repeat_in_coincidence_cells": 1, "repeat's_area_A2": 20.0, "the_boundary's_plane_is": "a glide plane", "disturbed_atoms_per_nm2": 59.9, "net_bonds_missing_per_nm2": 20.0, "bonds_cut_in_separation_per_nm2": 10.0, "shortest_distances_A": {"bicrystal": {"N–N": 2.89, "N–Ti": 1.94, "Ti–Ti": 2.89}, "bulk": {"N–N": 2.99, "N–Ti": 2.12, "Ti–Ti": 2.99}}, "roomiest_hole's_radius_A": {"bicrystal": 2.38, "bulk": 1.83}}, "r²SCAN_sites": {"about": "The 6 most disturbed of the boundary's unlike sites, and then the bulk's.", "columns": ["element", "height_over_the_boundary_A", "in_each_repeat", "bonds", "shortest_bond_A", "mean_bond_A", "voronoi_volume_A3", "bader_charge_e"], "rows": [["Ti", 1.01, 2, 5, 1.94, 2.06, 11.3, 1.83], ["N", 0.98, 2, 5, 2.0, 2.08, 11.7, -1.77], ["Ti", 2.05, 2, 5, 1.96, 2.07, 11.9, 1.75], ["N", 1.88, 2, 5, 1.94, 2.07, 12.5, -1.75], ["Ti", 2.77, 2, 6, 2.01, 2.12, 9.5, 1.86], ["N", 2.81, 2, 6, 2.09, 2.12, 9.5, -1.88], ["Ti", "bulk", null, 6, 2.12, 2.12, 9.5, 1.83], ["N", "bulk", null, 6, 2.12, 2.12, 9.5, -1.83]]}, "r²SCAN_other_forms": [{"repeat_in_coincidence_cells": 1, "boundary_energy_J_m2": 2.013, "excess_volume_A3_per_A2": 0.44}, {"repeat_in_coincidence_cells": 2, "boundary_energy_J_m2": 2.083, "excess_volume_A3_per_A2": 0.78}], "r²SCAN_structure": {"about": "The relaxed bicrystal, in Cartesian Å. One boundary lies at z = 13.26, and the other at about 0.", "cell": [[4.232, 0.0, 0.0], [-2.116, 4.732, 0.0], [0.0, 0.0, 26.529]], "atoms": ["N 0.00 4.19 0.98", "Ti 2.12 4.11 1.01", "N 2.12 2.37 1.88", "Ti 0.00 2.42 2.05", "Ti 2.12 0.57 2.77", "N 0.00 0.47 2.81", "N 0.00 3.33 3.79", "Ti 2.12 3.34 3.82", "N 2.12 1.43 4.73", "Ti 0.00 1.39 4.75", "Ti 0.00 4.25 5.66", "N 2.12 4.26 5.72", "N 0.00 2.37 6.63", "Ti 2.12 2.37 6.63", "N 2.12 0.47 7.55", "Ti 0.00 0.48 7.60", "Ti 0.00 3.35 8.52", "N 2.12 3.31 8.54", "Ti 2.12 1.39 9.45", "N 0.00 1.41 9.48", "N 0.00 4.26 10.46", "Ti 2.12 4.17 10.50", "Ti 0.00 2.31 11.22", "N 2.12 2.36 11.38", "Ti 2.12 0.62 12.25", "N 0.00 0.54 12.28", "N 2.12 0.54 14.25", "Ti 0.00 0.62 14.28", "N 0.00 2.36 15.15", "Ti 2.12 2.31 15.31", "Ti 0.00 4.17 16.03", "N 2.12 4.26 16.07", "N 2.12 1.41 17.05", "Ti 0.00 1.39 17.08", "N 0.00 3.31 17.99", "Ti 2.12 3.35 18.01", "Ti 2.12 0.48 18.92", "N 0.00 0.47 18.98", "N 2.12 2.37 19.90", "Ti 0.00 2.37 19.90", "N 0.00 4.26 20.81", "Ti 2.12 4.25 20.87", "Ti 2.12 1.39 21.78", "N 0.00 1.43 21.80", "Ti 0.00 3.34 22.71", "N 2.12 3.33 22.74", "N 2.12 0.47 23.72", "Ti 0.00 0.57 23.76", "Ti 2.12 2.42 24.48", "N 0.00 2.37 24.65", "Ti 0.00 4.11 25.51", "N 2.12 4.19 25.55"]}, "run_times": ["search for the boundary's low forms, on the learned potential NEP89 (in LAMMPS) and the learned potential PET-MAD, 2 runs: 474 to 540 s each on 16 vCPUs (AMD EPYC, Intel Xeon).", "r²SCAN relaxation of the bulk, in our DFT code (2 atoms): 16 s on 16 vCPUs (AMD EPYC).", "r²SCAN relaxation of one form of the boundary, with single points of it and of the perfect crystal, in our DFT code, 3 runs (52 to 104 atoms): 91 to 197 s each on 16 vCPUs (AMD EPYC).", "choice of the supercell (208 atoms): 2 s on 16 vCPUs (AMD EPYC).", "r²SCAN relaxation of the boundary's supercell, in our DFT code, 2 runs (208 atoms): 60 to 179 s each on 16 vCPUs (AMD EPYC).", "search for the weakest cut, on the learned potential PET-MAD (52 atoms): 51 s on 16 vCPUs (AMD EPYC).", "r²SCAN relaxation and single point of the cleaved cell, in our DFT code (52 atoms): 296 s on 16 vCPUs (AMD EPYC).", "r²SCAN single points of the bicrystal and the perfect crystal, in our DFT code, 2 runs (52 atoms): 198 to 207 s each on 16 vCPUs (AMD EPYC).", "PBEsol relaxation of the bulk, in our DFT code (2 atoms): 14 s on 16 vCPUs (AMD EPYC).", "PBEsol single points of the bicrystal and the perfect crystal, in our DFT code (52 atoms): 97 s on 16 vCPUs (AMD EPYC).", "PBEsol single point of the cleaved cell, in our DFT code (52 atoms): 123 s on 16 vCPUs (AMD EPYC).", "RPBE relaxation of the bulk, in our DFT code (2 atoms): 17 s on 16 vCPUs (AMD EPYC).", "RPBE single points of the bicrystal and the perfect crystal, in our DFT code (52 atoms): 100 s on 16 vCPUs (AMD EPYC).", "RPBE single point of the cleaved cell, in our DFT code (52 atoms): 126 s on 16 vCPUs (AMD EPYC).", "r²SCAN single points of the bicrystal and the perfect crystal, in our DFT code (104 atoms): 218 s on 32 vCPUs (AMD EPYC)."]}